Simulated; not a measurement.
{"subject": "Diffusion of B along the Σ3 (112)[1-10] symmetric tilt boundary of W (bcc)", "series": ["Solutes and the host's own atoms diffusing along the Σ3 (112)[1-10] symmetric tilt boundary of W (bcc), in which the moving element changes", "Diffusion of B along grain boundaries of W (bcc), in which the boundary changes", "Diffusion of B along the Σ3 (112)[1-10] symmetric tilt boundary of metals, in which the host changes"], "method": "Plane-wave PAW r²SCAN, at a cutoff of 330 eV, with no spin–orbit coupling, zero-point energy, tunnelling or entropy. The periodic cell has 120 sites and one defect, 9.0 Å from its images. Its size is fixed, as are the atoms at its second boundary, 13.0 Å away. The perfect crystal's cell has 128 sites, and meshes that are about as dense. A learned potential proposed the defect's forms and the hops between them, some of several atoms at once, within about 4.5 Å of the boundary. An optimiser of ours then relaxed on r²SCAN's forces the forms that might be lowest, and the forms and saddles of the lowest routes, aiming at 0.03 eV/Å, on 6 k-points and with a Gaussian smearing of 0.25 eV. Those runs had no spin. Hops in which atoms pass from site to site in a ring round the cell were left out. Each relaxed hop was traced from end to end, in steps that move no atom by more than about 1 Å, so a short one may have no points but its ends and its top. No frequencies were calculated. Each energy is a single point on 30 k-points, with a search for lower electronic states, extrapolated from a smearing of 0.15 eV. There the program solves a few k-points and interpolates to the rest, and the search's trials take a coarser mesh. The other methods are such single points on r²SCAN's deciding structures, on 30 k-points, scaled to their own volume of W: PBEsol (330 eV, lengths × 0.9952) and RPBE (330 eV, lengths × 1.0091). Lengths, charges and moments are r²SCAN's. A route is a chain of hops that carries B on without end, at least partly along the named direction, and its migration barrier is its highest point over that defect's lowest form. Each activation energy counts from the lowest state in its own cell, so where the boundary binds the mover it can have a higher one than the crystal and still carry more. An activation energy adds the cost of forming that defect from the lowest state of B in the same cell, with the host's atoms taken from or given to the perfect crystal. B was made to travel only as an interstitial.", "known_errors": "In random cases without a gap, a second search, twice as hard and on another potential, changed the easiest direction's value by 0.03 eV on average (2% of the mean value), and by over 0.1 eV in 4 of 32, and the other direction's by 0.02 eV on average (1% of the mean value), and by over 0.1 eV in 3 of 32. In tests, mostly of metals' grain boundaries, a new search in a cell of about twice the area changed the easiest direction's value by 0.15 eV on average (8% of the mean value), and by over 0.1 eV in 7 of 12, and the other direction's by 0.13 eV on average (6% of the mean value), and by over 0.1 eV in 3 of 11. One ordered boundary or interface at 0 K isn't a real one, which is more disordered and has many routes.", "lab_check": "This sort missed its lab check, of activation energies in metals. Differences between guests in one metal were off by 0.41 eV, or 148% of their measured size. Differences between metals' self-diffusion were off by 0.50 eV, or 54% of their measured size. Most guests' measurements are of the triple product, which includes segregation, and were compared with the route's top over the guest in the perfect crystal. The median of three of our higher-energy boundaries stood for a polycrystal. Each was taken in its easiest direction, though a real polycrystal needs the harder ones too.", "clean_boundary": {"method": "r²SCAN", "crystal": "bcc", "sigma": 3, "disorientation_deg": 60.0, "energy_J_m2": 0.831, "excess_volume_A": 0.09, "work_of_separation_J_m2": 6.65, "roomiest_hole_radius_A": 1.97, "roomiest_hole_radius_in_the_bulk_A": 1.77, "repeat_in_coincidence_cells": 1, "found_by": "A search of 3,727 trials on interatomic potentials, ranked by the learned PET-MAD, varied the grains' slide, the boundary's number of atoms and its repeat, at the crystal's composition. r²SCAN relaxed the lowest candidates, and this is the lowest of those that ended soundly, or the simplest that ties with it."}, "in_the_perfect_crystal": [{"defect": "B on a site", "searched": {"PET-MAD": {"starts": 5, "forms": 1}, "r²SCAN": {"forms": 1}}, "forms": [{"form": "A", "B": {"neighbours_A": {"W": [2.35, 2.35, 2.35, 2.35, 2.43]}, "next_atom_beyond_those_A": 3.24, "Voronoi_volume_A3": 14.9, "from_the_nearest_W_site_A": 0.78, "Bader_charge_e": -0.78}, "over_the_lowest_form_eV": {"r²SCAN": 0.0}}], "lowest_form_over_the_lowest_state_of_B_here_eV": {"r²SCAN": 0.6, "PBEsol": 0.4, "RPBE": 0.55}}, {"defect": "B as an interstitial", "searched": {"PET-MAD": {"starts": 18, "forms": 1, "paths": 9}, "r²SCAN": {"forms": 1, "paths": 1}}, "forms": [{"form": "A", "B": {"neighbours_A": {"W": [1.97, 1.97, 2.21, 2.21, 2.21, 2.21]}, "next_atom_beyond_those_A": 3.55, "Voronoi_volume_A3": 9.6, "Bader_charge_e": -1.28}, "over_the_lowest_form_eV": {"r²SCAN": 0.0}}], "lowest_form_over_the_lowest_state_of_B_here_eV": {"r²SCAN": 0.0, "PBEsol": 0.0, "RPBE": 0.0}, "main_hops": [{"hop": 1, "between_forms": ["A", "A"], "atoms_that_move_A": [["B", 1.58]], "B_at_the_top": {"neighbours_A": {"W": [2.03, 2.03, 2.03, 2.03]}, "next_atom_beyond_those_A": 2.79, "Voronoi_volume_A3": 10.5, "Bader_charge_e": -0.98}, "top_over_its_two_ends_eV": {"r²SCAN": [1.7, 1.7]}, "top_over_the_lowest_form_eV": {"r²SCAN": 1.7}}], "lowest_route_in_any_direction": {"hops_in_a_repeat": 2, "repeat_A": 3.17, "highest_hop": 1, "migration_barrier_eV": {"r²SCAN": 1.7, "PBEsol": 1.6, "RPBE": 1.57}}}], "at_the_boundary": [{"defect": "B on a site", "searched": {"PET-MAD": {"starts": 20, "forms": 7}, "r²SCAN": {"forms": 1}}, "forms": [{"form": "A", "B": {"height_A": 1.62, "neighbours_A": {"W": [2.33, 2.36, 2.38, 2.39, 2.47]}, "next_atom_beyond_those_A": 2.89, "Voronoi_volume_A3": 14.7, "from_the_nearest_W_site_A": 0.71, "Bader_charge_e": -0.84}, "over_the_lowest_form_eV": {"r²SCAN": 0.0}}], "lowest_form_over_the_lowest_state_of_B_here_eV": {"r²SCAN": 1.55, "PBEsol": 1.43, "RPBE": 1.48}}, {"defect": "B as an interstitial", "searched": {"PET-MAD": {"starts": 62, "forms": 8, "paths": 160}, "r²SCAN": {"forms": 4, "paths": 8, "further_tops_looked_at": 9}}, "forms": [{"form": "A", "B": {"height_A": 0.0, "neighbours_A": {"W": [2.08, 2.08, 2.08, 2.08, 2.24, 2.25]}, "next_atom_beyond_those_A": 3.3, "Voronoi_volume_A3": 9.8, "Bader_charge_e": -1.29}, "over_the_lowest_form_eV": {"r²SCAN": 0.0}}, {"form": "B", "B": {"height_A": 1.29, "neighbours_A": {"W": [1.99, 2.01, 2.19, 2.19, 2.21, 2.21]}, "next_atom_beyond_those_A": 3.47, "Voronoi_volume_A3": 9.7, "Bader_charge_e": -1.29}, "over_the_lowest_form_eV": {"r²SCAN": 0.67}}], "lowest_form_over_the_lowest_state_of_B_here_eV": {"r²SCAN": 0.0, "PBEsol": 0.0, "RPBE": 0.0}, "main_hops": [{"hop": 1, "between_forms": ["A", "B"], "atoms_that_move_A": [["B", 2.95]], "B_at_the_top": {"height_A": 0.95, "neighbours_A": {"W": [2.03, 2.05, 2.06, 2.07]}, "next_atom_beyond_those_A": 2.79, "Voronoi_volume_A3": 10.9, "Bader_charge_e": -0.99}, "top_over_its_two_ends_eV": {"r²SCAN": [2.52, 1.85]}, "top_over_the_lowest_form_eV": {"r²SCAN": 2.52}}, {"hop": 2, "between_forms": ["B", "A"], "atoms_that_move_A": [["B", 2.9]], "B_at_the_top": {"height_A": 0.68, "neighbours_A": {"W": [1.96, 1.96, 2.31, 2.33, 2.38]}, "next_atom_beyond_those_A": 2.84, "Voronoi_volume_A3": 11.4, "Bader_charge_e": -0.86}, "top_over_its_two_ends_eV": {"r²SCAN": [2.18, 2.85]}, "top_over_the_lowest_form_eV": {"r²SCAN": 2.85}}], "lowest_route_along_[1-10]": {"hops_in_a_repeat": 2, "repeat_A": {"[1-10]": 4.48, "[11-1]": 0.0}, "highest_hop": 1, "migration_barrier_eV": {"r²SCAN": 2.52, "PBEsol": 2.42, "RPBE": 2.33}}, "lowest_route_along_[11-1]": {"hops_in_a_repeat": 2, "repeat_A": {"[1-10]": 4.48, "[11-1]": 2.74}, "highest_hop": 2, "migration_barrier_eV": {"r²SCAN": 2.85, "PBEsol": 2.77, "RPBE": 2.67}}}], "result": {"in the perfect crystal": {"carried_in_r²SCAN_by": "B as an interstitial", "activation_energy_eV": {"r²SCAN": 1.7, "PBEsol": 1.6, "RPBE": 1.57}}, "along [1-10]": {"carried_in_r²SCAN_by": "B as an interstitial", "activation_energy_eV": {"r²SCAN": 2.52, "PBEsol": 2.42, "RPBE": 2.33}}, "along [11-1]": {"carried_in_r²SCAN_by": "B as an interstitial", "activation_energy_eV": {"r²SCAN": 2.85, "PBEsol": 2.77, "RPBE": 2.67}}, "segregation_energy_eV_negative_if_bound": {"r²SCAN": -1.69, "PBEsol": -1.64, "RPBE": -1.54}, "easiest_top_over_the_lowest_state_in_the_perfect_crystal_eV": {"r²SCAN": 0.83, "PBEsol": 0.78, "RPBE": 0.79}, "easiest_direction_less_the_perfect_crystal_eV": {"r²SCAN": 0.83, "PBEsol": 0.81, "RPBE": 0.77}, "agreement": "The methods agree on the sign. In r²SCAN, PBEsol and RPBE the activation energy is higher along the boundary. They span 0.06 eV, or 7% of the largest.", "with_the_segregation_energy_counted": {"about": "That difference plus the segregation energy is the change in the activation energy of the flux of B, while it's dilute and in equilibrium with the perfect crystal. A strongly bound one soon fills its sites, and then gains less.", "easiest_direction_less_the_perfect_crystal_eV": {"r²SCAN": -0.87, "PBEsol": -0.82, "RPBE": -0.78}, "agreement": "The methods agree on the sign. In r²SCAN, PBEsol and RPBE that flux has a lower activation energy along the boundary. They span 0.09 eV, or 10% of the largest."}, "log10_rates": {"about": "The common logarithm of (kT/h) exp(−E/kT), per second, with that activation energy as E. The prefactor is assumed, and entropies and correlation are left out, so it may be off by a few powers of ten.", "at_100_C": {"easiest direction": {"r²SCAN": -21.1, "PBEsol": -19.8, "RPBE": -18.6, "spread": 2.5}, "perfect crystal": {"r²SCAN": -10.1, "PBEsol": -8.7, "RPBE": -8.3, "spread": 1.8}}, "at_400_C": {"easiest direction": {"r²SCAN": -5.7, "PBEsol": -5.0, "RPBE": -4.3, "spread": 1.4}, "perfect crystal": {"r²SCAN": 0.4, "PBEsol": 1.2, "RPBE": 1.4, "spread": 1.0}}}}, "structures": {"of": "B as an interstitial, at the boundary, relaxed in r²SCAN", "cell_A": [[8.9633, 0.0, 0.0], [4.4816, 8.2333, 0.0], [0.0, 0.0, 26.0521]], "boundary_at_z_A": 13.03, "symbols": "W W W W W W W W W W W W W W W W W W W W W W W W W W W W W W W W W W W W W W W W W W W W W W W W W W W W W W W W W W W W W W W W W W W W W W W W W W W W W W W W W W W W W W W W W W W W W W W W W W W W W W W W W W W W W W W W W W W W W W W W B", "lowest_form_A": [[0.0, 0.48, 0.0], [2.24, 2.29, 1.37], [2.24, 2.29, 24.68], [4.48, 0.48, 0.0], [6.72, 2.29, 1.37], [6.72, 2.29, 24.68], [4.48, 3.22, 0.0], [6.72, 5.03, 1.37], [6.72, 5.03, 24.68], [4.48, 5.97, 0.0], [6.72, 7.78, 1.37], [6.72, 7.78, 24.68], [8.96, 3.22, 0.0], [11.2, 5.03, 1.37], [11.2, 5.03, 24.68], [8.96, 5.97, 0.0], [11.2, 7.78, 1.37], [11.2, 7.78, 24.68], [0.0, 1.38, 2.62], [2.24, 0.45, 3.92], [-0.0, 2.28, 5.2], [2.24, 1.37, 6.5], [0.0, 0.46, 7.79], [2.24, 2.3, 9.06], [-0.01, 1.37, 10.37], [2.24, 0.59, 11.53], [0.01, 2.26, 13.02], [2.24, 0.59, 14.52], [-0.01, 1.37, 15.68], [2.24, 2.31, 16.99], [0.0, 0.46, 18.26], [2.24, 1.37, 19.56], [-0.0, 2.28, 20.85], [2.24, 0.45, 22.13], [-0.0, 1.38, 23.43], [4.48, 1.38, 2.62], [6.72, 0.45, 3.92], [4.48, 2.28, 5.2], [6.72, 1.37, 6.5], [4.48, 0.46, 7.79], [6.72, 2.28, 9.08], [4.5, 1.37, 10.37], [6.72, 0.45, 11.66], [4.47, 2.26, 13.02], [6.72, 0.45, 14.4], [4.5, 1.37, 15.68], [6.72, 2.29, 16.97], [4.48, 0.46, 18.26], [6.72, 1.37, 19.55], [4.48, 2.28, 20.85], [6.72, 0.45, 22.13], [4.48, 1.38, 23.43], [4.48, 4.12, 2.62], [6.72, 3.19, 3.92], [4.48, 5.03, 5.2], [6.72, 4.11, 6.49], [4.48, 3.2, 7.79], [6.72, 5.01, 9.05], [4.49, 4.11, 10.38], [6.72, 3.16, 11.65], [4.47, 4.96, 13.02], [6.72, 3.17, 14.4], [4.49, 4.11, 15.67], [6.72, 5.02, 17.01], [4.48, 3.2, 18.26], [6.72, 4.11, 19.56], [4.48, 5.03, 20.85], [6.72, 3.19, 22.13], [4.48, 4.12, 23.43], [4.48, 6.87, 2.62], [6.72, 5.94, 3.92], [4.48, 7.77, 5.2], [6.72, 6.86, 6.49], [4.48, 5.94, 7.79], [6.72, 7.77, 9.07], [4.48, 6.85, 10.37], [6.72, 5.89, 11.57], [4.5, 7.7, 13.02], [6.72, 5.89, 14.48], [4.48, 6.86, 15.68], [6.72, 7.77, 16.99], [4.48, 5.95, 18.26], [6.72, 6.86, 19.56], [4.48, 7.77, 20.85], [6.72, 5.94, 22.13], [4.48, 6.87, 23.43], [8.96, 4.12, 2.62], [11.2, 3.19, 3.92], [8.96, 5.03, 5.2], [11.2, 4.12, 6.5], [8.97, 3.2, 7.79], [11.2, 5.04, 9.08], [8.96, 4.11, 10.38], [11.2, 3.25, 11.64], [8.97, 4.96, 13.03], [11.2, 3.25, 14.41], [8.96, 4.11, 15.67], [11.2, 5.04, 16.97], [8.97, 3.2, 18.26], [11.2, 4.12, 19.56], [8.96, 5.03, 20.85], [11.2, 3.19, 22.13], [8.96, 4.12, 23.43], [8.96, 6.87, 2.62], [11.2, 5.94, 3.92], [8.96, 7.77, 5.2], [11.2, 6.86, 6.5], [8.97, 5.94, 7.79], [11.2, 7.78, 9.09], [8.96, 6.85, 10.37], [11.2, 5.95, 11.65], [8.95, 7.7, 13.03], [11.2, 5.95, 14.4], [8.96, 6.86, 15.68], [11.2, 7.78, 16.97], [8.97, 5.95, 18.26], [11.2, 6.86, 19.55], [8.96, 7.77, 20.85], [11.2, 5.94, 22.13], [8.96, 6.87, 23.43], [2.24, -0.85, 13.02]], "top_of_the_easiest_route_A": [[0.0, 0.48, 0.0], [2.24, 2.29, 1.37], [2.24, 2.29, 24.68], [4.48, 0.48, 0.0], [6.72, 2.29, 1.37], [6.72, 2.29, 24.68], [4.48, 3.22, 0.0], [6.72, 5.03, 1.37], [6.72, 5.03, 24.68], [4.48, 5.97, 0.0], [6.72, 7.78, 1.37], [6.72, 7.78, 24.68], [8.96, 3.22, 0.0], [11.2, 5.03, 1.37], [11.2, 5.03, 24.68], [8.96, 5.97, 0.0], [11.2, 7.78, 1.37], [11.2, 7.78, 24.68], [-0.01, 1.38, 2.62], [2.23, 0.46, 3.92], [-0.02, 2.29, 5.21], [2.21, 1.38, 6.5], [-0.03, 0.48, 7.79], [2.2, 2.3, 9.1], [-0.0, 1.37, 10.4], [2.28, 0.36, 11.68], [0.03, 2.16, 13.04], [2.3, 0.47, 14.42], [0.05, 1.34, 15.69], [2.28, 2.28, 16.99], [0.04, 0.45, 18.27], [2.27, 1.36, 19.56], [0.02, 2.28, 20.85], [2.25, 0.45, 22.14], [0.01, 1.38, 23.43], [4.47, 1.38, 2.62], [6.71, 0.46, 3.92], [4.46, 2.29, 5.2], [6.7, 1.38, 6.49], [4.45, 0.49, 7.77], [6.7, 2.31, 9.08], [4.46, 1.39, 10.39], [6.73, 0.47, 11.63], [4.5, 2.3, 13.05], [6.8, 0.47, 14.43], [4.53, 1.36, 15.71], [6.76, 2.28, 16.98], [4.52, 0.45, 18.27], [6.75, 1.36, 19.56], [4.5, 2.28, 20.85], [6.74, 0.45, 22.13], [4.49, 1.38, 23.43], [4.47, 4.12, 2.62], [6.71, 3.2, 3.92], [4.46, 5.03, 5.2], [6.7, 4.12, 6.48], [4.45, 3.21, 7.8], [6.68, 5.03, 9.02], [4.4, 4.09, 10.37], [6.71, 3.17, 11.68], [4.42, 4.99, 13.04], [6.74, 3.19, 14.42], [4.53, 4.11, 15.69], [6.76, 5.03, 16.97], [4.52, 3.2, 18.27], [6.75, 4.11, 19.56], [4.5, 5.02, 20.85], [6.74, 3.19, 22.13], [4.49, 4.12, 23.43], [4.47, 6.87, 2.62], [6.71, 5.94, 3.92], [4.46, 7.78, 5.2], [6.69, 6.87, 6.49], [4.44, 5.95, 7.78], [6.67, 7.79, 9.06], [4.38, 6.86, 10.34], [6.47, 5.8, 11.49], [4.51, 7.71, 13.02], [6.77, 5.96, 14.35], [4.53, 6.84, 15.66], [6.76, 7.77, 16.97], [4.52, 5.94, 18.26], [6.75, 6.85, 19.56], [4.5, 7.77, 20.85], [6.74, 5.94, 22.13], [4.49, 6.87, 23.43], [8.96, 4.12, 2.62], [11.19, 3.2, 3.92], [8.94, 5.03, 5.2], [11.18, 4.12, 6.5], [8.94, 3.21, 7.81], [11.15, 5.05, 9.09], [8.92, 4.15, 10.43], [11.17, 3.18, 11.68], [9.03, 4.81, 13.28], [11.26, 3.17, 14.45], [9.0, 4.08, 15.73], [11.25, 5.03, 17.0], [9.0, 3.19, 18.28], [11.23, 4.11, 19.56], [8.98, 5.02, 20.85], [11.22, 3.19, 22.13], [8.97, 4.12, 23.43], [8.96, 6.87, 2.62], [11.19, 5.94, 3.92], [8.94, 7.78, 5.2], [11.18, 6.87, 6.49], [8.94, 5.94, 7.74], [11.2, 7.81, 9.05], [8.95, 6.97, 10.2], [11.14, 5.96, 11.66], [9.18, 7.85, 13.18], [11.24, 5.92, 14.44], [9.01, 6.85, 15.71], [11.25, 7.77, 16.99], [8.99, 5.94, 18.27], [11.23, 6.85, 19.56], [8.98, 7.77, 20.85], [11.22, 5.94, 22.13], [8.97, 6.87, 23.43], [3.87, -1.9, 12.07]]}, "run_times": ["search for forms and paths on the learned potential PET-MAD, 17 runs (120 to 129 atoms): 2 to 631 s each on 8 vCPUs (AMD EPYC, Intel Xeon).", "search for forms and paths on the learned potential PET-MAD, 2 runs (121 atoms): 42 to 1,461 s each on 16 vCPUs (AMD EPYC).", "r²SCAN relaxations of forms, paths and saddles in the DFT code, 20 runs (120 to 129 atoms): 142 to 4,335 s each on 8 vCPUs (AMD EPYC, Intel Xeon).", "r²SCAN single point, with a search for lower electronic states, in the DFT code, 4 runs (120 to 129 atoms): 28 to 34 s each on one H100.", "PBEsol stresses of the perfect crystal, for its lattice, in the DFT code (1 atoms): 4 s on 16 vCPUs (AMD EPYC).", "PBEsol single point, with a search for lower electronic states, in the DFT code, 5 runs (120 to 129 atoms): 14 to 26 s each on one H200.", "RPBE stresses of the perfect crystal, for its lattice, in the DFT code (1 atoms): 5 s on 16 vCPUs (AMD EPYC).", "RPBE single point, with a search for lower electronic states, in the DFT code, 5 runs (120 to 129 atoms): 15 to 25 s each on one H200.", "r²SCAN relaxations of forms, paths and saddles in the DFT code, 2 runs (121 atoms): 4,813 to 5,941 s each on 32 vCPUs (Intel Xeon).", "r²SCAN single point, with a search for lower electronic states, in the DFT code, 4 runs (121 to 129 atoms): 30 to 44 s each on one H200.", "PBEsol single point, with a search for lower electronic states, in the DFT code, 2 runs (121 to 129 atoms): 17 to 25 s each on one H100.", "RPBE single point, with a search for lower electronic states, in the DFT code, 2 runs (121 to 128 atoms): 14 to 19 s each on one H100.", "r²SCAN single point, with a search for lower electronic states, in the DFT code, 2 runs (120 to 128 atoms): 241 to 387 s each on 16 vCPUs (AMD EPYC).", "PBEsol single point, with a search for lower electronic states, in the DFT code, 2 runs (120 to 128 atoms): 88 to 232 s each on 16 vCPUs (AMD EPYC).", "RPBE single point, with a search for lower electronic states, in the DFT code, 2 runs (120 to 128 atoms): 81 to 228 s each on 16 vCPUs (AMD EPYC)."]}